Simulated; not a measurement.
{"film": "amorphous In–Ga oxide (In:Ga = 1:2)", "defect": "one H in an oxygen vacancy", "series": "Single H atoms in oxygen vacancies in amorphous In–Ga oxide (In:Ga = 1:2), from site to site", "method": "Plane-wave PAW DFT in our DFT code, at the one k-point (¼, ¼, ¼) and at the film's own fixed lattice. r²SCAN found the structures, with the middle of a smooth cutoff at 330 eV in the searches and then at 540 eV. HSE06, DD-PBE0 and HISS are single points at those structures, at 510 eV. DD-PBE0 has 1/ε∞ = 0.284 of exact exchange, by the film's calculated ε∞, and HISS is a double range-separated hybrid. An even number of electrons was relaxed without spin, and then tested for a lower magnetic state in r²SCAN, but in the hybrids only at saddles with a narrow gap. \"HSE06, relaxed\" is no single point, but has each structure converged again in HSE06. At each charge DFT relaxed starting structures about the site, and for a full shell that stayed there a learned potential proposed more. The lowest form at the site was taken, which needn't be the lowest in the cell. Where hops were searched, it then settled, step by step, into any lower minimum that it reaches with its electrons kept, either over less than 0.2 eV or, if that minimum is no hop away, by a way no higher than its lowest hop. Values are for the settled form unless they say otherwise. Only forms with the H on metal were searched, and a hydroxyl beside trapped electrons may lie lower. Further electrons count as the defect's if a metal within 4.2 Å of the H has a good share of them, so their trap may be a new bond beside it. Some starts at −1 moved metals or an O by 1 to 3 Å to make room for one, and how fast such a form arises is unknown. The learned potential followed up only the first round of those starts, and only where that gave a new or lower form. A hop moves an O or H by over 1.5 Å to another site, or changes what an H is bonded to. It keeps any trapped electrons at every minimum and saddle on its way, and in r²SCAN has a barrier back of at least 0.15 eV. Its barrier is r²SCAN's highest saddle over the start, with no zero-point energy or correction for images. Where it has several, those within 0.1 eV of that one were tested too, and some lower ones, as where its prefactor is large. Its rate adds the waiting time over any of them that lengthens the wait by a quarter or more in some method. An untested one may still be the slowest. A rate is along that one way, and counts no time in any minimum but the start. A hop's end may fall further. A single hop may be undone, so these aren't the activation energies of diffusion. Climbing-image nudged elastic bands (NEBs) ran towards the likeliest neighbouring minima. A saddle was sought at each hump, and any that converged was relaxed down both sides, until saddles, or NEBs with no hump, joined the two ends, or a few rounds had run. The lowest hops found are given, with each sort of end in turn. Rates are from harmonic transition-state theory with quantum modes and no thermal expansion, times Skodje and Truhlar's tunnelling factor for a parabolic barrier. A prefactor is one saddle's rate divided by exp(−barrier/kT), so it includes the zero-point energy, which the barrier leaves out. Every method's rate has r²SCAN's prefactor, in which any other mode within 15 cm⁻¹ of zero counts as 15. The modes are the whole cell's, at the lower cutoff. Structures and charges are r²SCAN's. In, Ga and Zn count as bonded to O within 2.65, 2.35 and 2.5 Å, and to H within 2.45, 2.2 and 2.25. A bond to O is broken or made if it passes that by 0.15 Å on both sides. Coordinates are in Å from the O, the vacant site, the H or the middle of two H.", "film's_making": "The film is modelled by 8 cubic, periodic and stoichiometric cells of 180 atoms, with no surface and no hydrogen of their own. A learned potential cooled each from a melt, at 10 K/ps from 1,900 to 700 K, at no pressure. r²SCAN relaxed the cells to zero pressure, though a cube keeps a shear stress of about 1 GPa, and aged them: it put a vacancy (neutral, and +2) or a proton at each O, or a hydride beside each metal atom, relaxed, undid that and relaxed again, and kept any form that was over 0.04 eV lower with no O–O or metal–metal bond. A wider search can still find lower ones. A sputtered or ALD film isn't made so, and its structure may differ.", "known_errors": "At 34 sites r²SCAN's search was repeated with twice the effort and another seed. Of their 50 lowest barriers, 37 stayed within 0.05 eV. The rest moved by a median of 24%, and three several-fold, mostly as the defect began in another form. At the full cutoff and with opposite finite differences, 12 hops' r²SCAN prefactors moved by 0.08 of a decade (root mean square; 20%), but the harmonic approximation itself wasn't tested. Converged again in cells eight times as large, in r²SCAN at the lower cutoff, 61 barriers moved by 0.10 eV (root mean square; 12% of their mean), and most where the defect rearranges the film widely. Nine more had saddles whose filled level lay over r²SCAN's conduction edge or within 0.3 eV of it, and at least four of those ionised. Even with their electrons kept at the defect, the nine fell by 25% on average (17% in HSE06 at those structures), and two by over 75%. At the same structures, 31 r²SCAN barriers differed in VASP by 0.05 eV (root mean square; 6%). Against the RPA at the same structures, 36 barriers of defects with H were on average 12% lower in r²SCAN, and 7 to 8% in HSE06 and DD-PBE0, while HISS's scattered by 12%. For 24 of bare vacancies, the root mean square difference was 5% in HSE06 and DD-PBE0, 10% in r²SCAN and 14% in HISS.", "lab_check": "We found no measured barrier or rate that is known to be this defect's, so these values are unchecked. Models of films' anneals and transistors' drift that were built on like calculations have missed their tests against measurements.", "cell": {"atoms": "In24 Ga48 O108", "side_Å": 13.04, "film's_density_g/cm³": 5.82}, "site": "cell 5, site 73 (In2Ga), an O that was chosen at random, apart from its cell's others", "charges": [{"charge": "+1", "start": {"vacant_O_site_in_the_perfect_film,_which_isn't_the_chosen_one": {"its_metals_(and_how_many_O_each_has)": "Ga at 1.82 Å (5 O), Ga at 1.97 Å (5 O), In at 2.09 Å (5 O)", "Bader_charge_e": -1.32, "electron's_potential_energy_over_the_mean_at_O_eV": 0.57}, "hydrogen_is": "H on metal", "hydrogen": [{"nearest_O_Å": 2.373, "its_metals": "Ga at 1.54 Å (3 O), Ga at 2.11 Å (5 O)", "Bader_charge_e": -0.43}]}, "search": "91 relaxations at neighbouring places, 49 NEBs and 63 saddles", "hops": [{"hop": "H moves among the metals", "saddles_on_the_way": 4, "at_the_highest": "a rearrangement on the way", "H_moves_Å": [2.06], "film's_change": {"furthest_move": "O by 1.93 Å", "move_over_0.5_Å": "7 O and 2 Ga", "bonds_broken": "2 In–O and 3 Ga–O", "bonds_made": "2 In–O and 6 Ga–O"}, "saddle": {"its_unstable_mode_moves_most": "O", "hydrogen": [{"nearest_O_Å": 2.606, "its_metals": "Ga at 1.66 Å (4 O), In at 1.95 Å (5 O)", "Bader_charge_e": -0.44}], "moving_O's_metals": "Ga at 1.88 Å (5 O), In at 2.17 Å (5 O), Ga at 2.30 Å (4 O)", "atoms_within_3.5_Å_of_the_moving_O_xyz": "O 0.00 0.00 0.00; Ga -0.90 1.65 -0.12; In 0.98 0.24 1.93; Ga -1.71 -1.53 0.03; Ga 1.84 -0.09 -1.57; O -0.18 2.06 1.85; H -1.56 -1.60 1.69; O -0.63 -2.57 -0.96; O 0.63 -0.02 -3.04; O -1.81 1.61 -1.98; O 2.17 1.75 -1.52; O 1.92 -1.95 -1.71; O -3.16 -0.39 -0.58; O 0.01 3.21 -0.61; O -2.59 2.14 0.43; O 2.65 1.60 1.49; O 2.71 -0.92 1.99", "imaginary_wavenumber_cm⁻¹": 130}, "end": {"hydrogen_is": "H on metal", "hydrogen": [{"nearest_O_Å": 2.505, "its_metals": "Ga at 1.74 Å (4 O), In at 1.85 Å (5 O)", "Bader_charge_e": -0.44}]}, "end_over_the_start_eV": {"r²SCAN": 0.51, "HSE06": 0.47, "DD-PBE0": 0.47, "HISS": 0.52, "HSE06, relaxed": 0.47}, "barrier_eV": {"r²SCAN": 0.71, "HSE06": 0.7, "DD-PBE0": 0.71, "HISS": 0.78, "HSE06, relaxed": 0.71}, "barrier's_range_across_methods": {"eV": 0.07, "percent_of_their_mean": 10}, "zero-point_change_eV": -0.03, "other_saddles_that_slow_it": [{"over_r²SCAN's_highest_eV": {"r²SCAN": -0.08, "HSE06": -0.11, "DD-PBE0": -0.12, "HISS": -0.21}, "imaginary_wavenumber_cm⁻¹": 64, "zero-point_change_eV": -0.01, "prefactor_THz": {"100 °C": 17.0, "250 °C": 17.0, "400 °C": 17.0}}], "rates": {"100 °C": {"prefactor_THz": 36.0, "log10_of_the_rate_per_second": {"r²SCAN": 3.9, "HSE06": 4.0, "DD-PBE0": 3.9, "HISS": 3.1, "HSE06, relaxed": 4.0}, "range_in_decades": 1.0, "H's_rate_over_D's": 1.2}, "250 °C": {"prefactor_THz": 32.0, "log10_of_the_rate_per_second": {"r²SCAN": 6.5, "HSE06": 6.7, "DD-PBE0": 6.6, "HISS": 6.0, "HSE06, relaxed": 6.6}, "range_in_decades": 0.6, "H's_rate_over_D's": 1.1}, "400 °C": {"prefactor_THz": 30.0, "log10_of_the_rate_per_second": {"r²SCAN": 8.0, "HSE06": 8.1, "DD-PBE0": 8.1, "HISS": 7.6, "HSE06, relaxed": 8.1}, "range_in_decades": 0.5, "H's_rate_over_D's": 1.1}}, "notes": ["Its rates, and H's over D's (in r²SCAN), count the other saddle given too, while the barrier and the prefactor beside them are those of r²SCAN's highest alone. A height over it is from single points at both saddles, as the search left them, with spin tested only at a narrow gap. Relaxed HSE06 takes HSE06's."]}, {"hop": "from H on metal to a hydroxyl", "saddles_on_the_way": 2, "H_moves_Å": [1.37], "film's_change": {"furthest_move": "Ga by 0.66 Å", "move_over_0.5_Å": "1 Ga", "bonds_broken": "2 Ga–O", "bonds_made": "1 In–O and 2 Ga–O"}, "saddle": {"its_unstable_mode_moves_most": "H", "hydrogen": [{"nearest_O_Å": 1.285, "next_O_Å": 2.59, "between_those_O_Å": 2.91, "nearest_O's_metals": "Ga at 1.91 Å (4 O), Ga at 2.00 Å (5 O), Ga at 2.07 Å (5 O)", "Bader_charge_e": 0.11}], "atoms_within_3.5_Å_of_the_moving_H_xyz": "H 0.00 0.00 0.00; O -1.15 0.31 -0.49; Ga 1.46 -0.83 0.55; Ga -1.36 1.38 1.26; Ga -0.48 0.74 -2.23; O -0.83 -2.39 0.57; Ga -2.23 -1.32 -0.07; Ga 1.64 2.01 0.09; O -0.02 2.60 0.70; O 0.72 2.04 -1.71; O -2.27 -0.33 1.63; O 1.96 -2.08 -0.66; O 0.25 -0.80 -2.93; O 2.98 0.58 0.25; In -0.60 -1.27 2.72; O -0.43 0.99 2.90; O 1.50 -1.52 2.36", "imaginary_wavenumber_cm⁻¹": 1063}, "end": {"hydrogen_is": "a hydroxyl", "hydrogen": [{"nearest_O_Å": 0.998, "next_O_Å": 2.62, "between_those_O_Å": 2.9, "nearest_O's_metals": "Ga at 1.91 Å (4 O), Ga at 1.97 Å (5 O)", "Bader_charge_e": 0.48}], "trapped_electrons": {"of_the_highest_filled_level": "Ga with 3 O has 22% (and gains 0.85 e), Ga with 5 O has 6% (and gains 0.15 e)", "closest_of_those_metals": "Ga–Ga at 2.70 Å, against 3.58 in the perfect film"}}, "end_over_the_start_eV": {"r²SCAN": 0.52, "HSE06": 0.6, "DD-PBE0": 0.67, "HISS": 0.97, "HSE06, relaxed": 0.59}, "barrier_eV": {"r²SCAN": 0.76, "HSE06": 0.88, "DD-PBE0": 0.95, "HISS": 1.19, "HSE06, relaxed": 0.88}, "barrier's_range_across_methods": {"eV": 0.43, "percent_of_their_mean": 46}, "zero-point_change_eV": -0.11, "rates": {"100 °C": {"prefactor_THz": 420.0, "log10_of_the_rate_per_second": {"r²SCAN": 4.4, "HSE06": 2.8, "DD-PBE0": 1.9, "HISS": -1.5, "HSE06, relaxed": 2.8}, "range_in_decades": 5.8, "H's_rate_over_D's": 2.9}, "250 °C": {"prefactor_THz": 150.0, "log10_of_the_rate_per_second": {"r²SCAN": 6.9, "HSE06": 5.7, "DD-PBE0": 5.1, "HISS": 2.7, "HSE06, relaxed": 5.7}, "range_in_decades": 4.2, "H's_rate_over_D's": 2.1}, "400 °C": {"prefactor_THz": 98.0, "log10_of_the_rate_per_second": {"r²SCAN": 8.3, "HSE06": 7.4, "DD-PBE0": 6.9, "HISS": 5.1, "HSE06, relaxed": 7.4}, "range_in_decades": 3.2, "H's_rate_over_D's": 1.8}}}, {"hop": "from H on metal to a hydroxyl", "saddles_on_the_way": 2, "H_moves_Å": [1.57], "film's_change": {"furthest_move": "Ga by 0.67 Å", "move_over_0.5_Å": "1 Ga and 1 In", "bonds_broken": "1 Ga–O", "bonds_made": "1 In–O and 1 Ga–O"}, "saddle": {"its_unstable_mode_moves_most": "H", "hydrogen": [{"nearest_O_Å": 1.344, "next_O_Å": 2.43, "between_those_O_Å": 3.04, "nearest_O's_metals": "Ga at 1.98 Å (5 O), In at 2.11 Å (5 O), In at 2.33 Å (6 O)", "its_metals": "Ga at 1.77 Å (3 O)", "Bader_charge_e": 0.04}], "atoms_within_3.5_Å_of_the_moving_H_xyz": "H 0.00 0.00 0.00; O -0.84 0.42 0.96; Ga 0.84 -1.25 -0.94; Ga -2.01 0.87 -0.57; O 0.79 -2.14 0.83; Ga 0.98 1.59 -1.57; In -1.30 -1.86 1.05; O -0.70 2.20 -0.99; O 2.35 0.18 -1.44; O 1.69 2.13 0.51; In -0.03 2.20 1.76; O -1.86 -0.18 -2.15; In 2.90 0.42 0.66; O -2.93 -0.79 0.00; O -1.51 -2.84 -1.04; O 2.21 0.02 2.67", "imaginary_wavenumber_cm⁻¹": 1198}, "end": {"hydrogen_is": "a hydroxyl", "hydrogen": [{"nearest_O_Å": 0.986, "next_O_Å": 2.45, "between_those_O_Å": 3.07, "nearest_O's_metals": "Ga at 2.09 Å (5 O), In at 2.16 Å (5 O), In at 2.52 Å (6 O)", "Bader_charge_e": 0.51}], "trapped_electrons": {"of_the_highest_filled_level": "Ga with 3 O has 23% (and gains 0.84 e), Ga with 4 O has 5% (and gains 0.14 e)", "closest_of_those_metals": "Ga–Ga at 2.76 Å, against 3.58 in the perfect film"}}, "end_over_the_start_eV": {"r²SCAN": 0.52, "HSE06": 0.49, "DD-PBE0": 0.55, "HISS": 0.76, "HSE06, relaxed": 0.49}, "barrier_eV": {"r²SCAN": 0.94, "HSE06": 1.01, "DD-PBE0": 1.06, "HISS": 1.27, "HSE06, relaxed": 1.02}, "barrier's_range_across_methods": {"eV": 0.33, "percent_of_their_mean": 31}, "zero-point_change_eV": -0.08, "rates": {"100 °C": {"prefactor_THz": 88.0, "log10_of_the_rate_per_second": {"r²SCAN": 1.2, "HSE06": 0.3, "DD-PBE0": -0.4, "HISS": -3.2, "HSE06, relaxed": 0.2}, "range_in_decades": 4.4, "H's_rate_over_D's": 3.9}, "250 °C": {"prefactor_THz": 28.0, "log10_of_the_rate_per_second": {"r²SCAN": 4.4, "HSE06": 3.7, "DD-PBE0": 3.2, "HISS": 1.2, "HSE06, relaxed": 3.6}, "range_in_decades": 3.2, "H's_rate_over_D's": 2.3}, "400 °C": {"prefactor_THz": 18.0, "log10_of_the_rate_per_second": {"r²SCAN": 6.2, "HSE06": 5.7, "DD-PBE0": 5.3, "HISS": 3.7, "HSE06, relaxed": 5.6}, "range_in_decades": 2.5, "H's_rate_over_D's": 1.9}}}]}], "note_on_the_runs": "A run of rough relaxations has up to four, with the time of all and the steps of the longest.", "run_times": ["rough r²SCAN relaxations of a search, in our DFT code, 27 runs (180 atoms): 472 to 1,342 s each on 4 vCPUs (AMD EPYC, Intel Xeon).", "rough r²SCAN bands, with their saddles and descents, in our DFT code, 20 runs (180 atoms): 307 to 4,635 s each on 8 vCPUs (AMD EPYC, Intel Xeon).", "rough r²SCAN bands, with their saddles and descents, in our DFT code, 29 runs (180 atoms): 242 to 8,083 s each on 4 vCPUs (AMD EPYC, Intel Xeon).", "r²SCAN saddle search and single point, in our DFT code, 3 runs (180 atoms): 222 to 854 s each on 8 vCPUs (AMD EPYC, Intel Xeon).", "single points in HSE06, DD-PBE0, HISS, with the search for lower states, in our DFT code, 6 runs (180 atoms): 41 to 56 s each on one H100.", "HSE06 saddle search and single point, in our DFT code, 3 runs (180 atoms): 30 to 39 s each on one H100.", "r²SCAN relaxation and single point, in our DFT code, 3 runs (180 atoms): 224 to 452 s each on 8 vCPUs (AMD EPYC, Intel Xeon).", "HSE06 relaxation and single point, in our DFT code, 3 runs (180 atoms): 23 to 24 s each on one H100.", "the whole cell's rough r²SCAN force constants, by finite differences, in our DFT code, 5 runs (180 atoms): 204 to 261 s each on one H100.", "single points in r²SCAN, HSE06, DD-PBE0, HISS, with the search for lower states, in our DFT code, 2 runs (180 atoms): 44 to 55 s each on one H100."]}